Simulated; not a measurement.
{"formula": "LiAgAt2", "space_group": "P3m1", "property": "Bader charges", "method": {"name": "r²SCAN+rVV10, with Bader's analysis of the density", "program": "our DFT code", "known_error": "In our tests on over 100 crystals, our DFT code's and VASP's mean charges of an element differed by 0.01 e in the median, and by about 0.3 e at most, in perchlorates, where our DFT code's match a calculation with all the electrons."}, "notes": ["Sites are numbered by element in the order of the structure's list, and are given only where an element's atoms differ by 0.05 e or more.", "A Bader charge is not an oxidation state: in a salt it's usually smaller, and in an alloy it also counts how the atoms share the space.", "Our own script averages the atoms' charges, and gives any maximum of the density on a bond between two like atoms of a non-metal or metalloid to those atoms.", "The values leave out spin–orbit coupling.", "The remaining notes are on the crystal's structure and ground state.", "Nearly all the compounds of At from which the hull is built are copies of like elements' compounds, so a missing competing phase is likelier than usual.", "Spin–orbit coupling, left out unless a result names it, is strong in At. In our r²SCAN tests it raised four astatides' formation energies by 0.2 eV per At atom, lowered KAtF₄'s by as much, and narrowed the astatides' gaps by up to 0.9 eV.", "The gap in r²SCAN+rVV10 is typically 20 to 30% too narrow, by our tests.", "With spin–orbit coupling a gap in r²SCAN+rVV10 is usually too narrow, so it needn't be nearer the real one than the gap without."], "values": {"mean_charges_e": {"Li": 0.89, "Ag": 0.24, "At": -0.57}, "charges_of_unlike_sites_e": {"At1": -0.41, "At2": -0.72}, "mean_basin_volumes_Å3": {"Li": 4.3, "Ag": 26.5, "At": 56.7}}, "structure": {"cell": {"a": 4.705, "c": 7.609}, "sites": [["Li", "1a", 0, 0, 0], ["Ag", "1b", "1/3", "2/3", 0.4891], ["At", "1a", 0, 0, 0.6249], ["At", "1b", "1/3", "2/3", 0.1079]], "relaxed_in": "r²SCAN+rVV10", "starting_structure": "a guess, made by putting other elements into another crystal's structure, with its cell estimated from like compounds, by learned potentials and a fit to DFT's volumes"}, "ground_state": {"method": "r²SCAN+rVV10", "program": "our DFT code", "energy_above_hull_meV_per_atom": 40, "magnetic_order": "none"}, "run_times": {"this_property": ["Our DFT code, r²SCAN+rVV10 single point with Bader charges (4 atoms, 320 k-points): 27 s on 4 vCPUs (Intel Xeon)."]}}